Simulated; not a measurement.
{"property": "segregation of a dopant, solute or vacancy to a planar fault", "host": "Nb", "host_structure": "bcc", "fault": "coherent twin boundary on (1 1 2)", "guest": "Ir on a site of Nb", "series": ["Guests on sites of Nb at the coherent twin boundary on (1 1 2) in bcc Nb"], "definition": "A segregation energy is that of the cell with the guest at a site, less that with it at the reference, 8.8 Å from the fault's middle. A negative one means that the fault binds the guest. The crystal is mirrored across the boundary. As the clean fault relaxed, its two sides moved 0.5 Å sideways from the ideal structure's.", "method": "r²SCAN, with plane waves and PAW, in a fixed periodic cell of 156 sites, in which the faults lie 18 Å apart and the guest 9.3 Å from its images. The learned potential PET-MAD, which knows no charge, relaxed 15 starts, with the guest or its neighbours pushed off each site. r²SCAN relaxed every atom, from each ideal site, keeping each start's symmetry, with each grain's centre held sideways. The plane waves faded out smoothly about a cutoff of 570 eV, with Gaussian smearing of 0.2 eV, and energies are taken to zero width. It was relaxed on 4×4×1 k-points, and its energy is on 7×6×2 (generalised). The DFT code's search for lower electronic states ran on each final structure, on the coarser mesh, and included magnetic ones. PBEsol and RPBE repeated the main sites as single points on r²SCAN's structures, at 330 and 330 eV. The structures were scaled by 0.991 for PBEsol and 1.008 for RPBE, which brings the pure host to that functional's own volume. There is no spin–orbit coupling, and no vibration or temperature. Neighbours are listed out to 3.49 Å, or to 1.22 times the nearest one's distance if that is more.", "known_errors": "These segregation energies haven't been checked against measurements. Wider or longer cells, or denser k-meshes, moved the energies of ten substitutional solutes in nonmagnetic elemental metals by 0.005 eV (5%) on average, and at most by 0.02. Larger cells weren't tried in compounds. A search with three times the starts and no symmetry changed one of 13 cases drawn at random, none of them an interstitial, by over 0.01 eV. That was Ni in TiN, by 0.06, which can leave its site in several directions. A metal's expansion is an estimate, corrected by the finer mesh's stress and a guessed stiffness, and can differ by 0.05 Å from its relaxed structure's.", "segregation_energy_on_the_site_nearest_the_fault's_middle_eV": {"r2SCAN": 0.168, "PBEsol": 0.165, "RPBE": 0.143}, "agreement": "The methods agree on the sign. They span 0.025, or 16% of their mean size.", "lowest_site_near_the_fault": {"height_ang": -3.38, "segregation_energy_eV": {"r2SCAN": 0.116, "PBEsol": 0.128, "RPBE": 0.111}}, "sites": [{"height_ang": -0.68, "segregation_energy_eV": {"r2SCAN": 0.168, "PBEsol": 0.165, "RPBE": 0.143}, "r2SCAN": {"without_the_guest": {"neighbours_ang": "1 Nb at 2.805, 2 Nb at 2.842, 2 Nb at 2.861, 1 Nb at 2.908, 4 Nb at 3.060, 1 Nb at 3.242, 2 Nb at 3.380", "bader_charge_e": 0.01}, "neighbours_ang": "2 Nb at 2.775, 1 Nb at 2.785, 1 Nb at 2.792, 1 Nb at 2.803, 1 Nb at 2.823, 4 Nb at 3.053, 1 Nb at 3.198, 2 Nb at 3.358", "move_off_the_site_ang": 0.07, "bader_charge_e": -1.93, "segregation_on_the_coarser_mesh_eV": 0.179}}, {"height_ang": -2.06, "segregation_energy_eV": {"r2SCAN": 0.227, "PBEsol": 0.236, "RPBE": 0.192}, "r2SCAN": {"without_the_guest": {"neighbours_ang": "1 Nb at 2.805, 1 Nb at 2.829, 4 Nb at 2.844, 2 Nb at 2.861, 1 Nb at 3.287, 2 Nb at 3.299, 2 Nb at 3.380", "bader_charge_e": -0.03}, "neighbours_ang": "1 Nb at 2.768, 3 Nb at 2.810, 4 Nb at 2.819, 1 Nb at 3.240, 2 Nb at 3.271, 2 Nb at 3.378", "move_off_the_site_ang": 0.05, "bader_charge_e": -1.96, "segregation_on_the_coarser_mesh_eV": 0.226}}, {"height_ang": -3.38, "segregation_energy_eV": {"r2SCAN": 0.116, "PBEsol": 0.128, "RPBE": 0.111}, "r2SCAN": {"without_the_guest": {"neighbours_ang": "2 Nb at 2.846, 1 Nb at 2.851, 2 Nb at 2.861, 2 Nb at 2.866, 1 Nb at 2.908, 1 Nb at 3.242, 2 Nb at 3.289, 2 Nb at 3.299, 1 Nb at 3.320", "bader_charge_e": 0.02}, "neighbours_ang": "1 Nb at 2.802, 5 Nb at 2.827, 1 Nb at 2.834, 1 Nb at 2.853, 1 Nb at 3.230, 2 Nb at 3.274, 2 Nb at 3.280, 1 Nb at 3.294", "move_off_the_site_ang": 0.02, "bader_charge_e": -1.95, "segregation_on_the_coarser_mesh_eV": 0.114}}, {"height_ang": -7.44, "segregation_energy_eV": {"r2SCAN": -0.009}, "r2SCAN": {"without_the_guest": {"neighbours_ang": "5 Nb at 2.859, 3 Nb at 2.866, 1 Nb at 3.295, 4 Nb at 3.304, 1 Nb at 3.319", "bader_charge_e": 0.0}, "neighbours_ang": "1 Nb at 2.804, 6 Nb at 2.825, 1 Nb at 2.833, 1 Nb at 3.277, 5 Nb at 3.295", "move_off_the_site_ang": 0.0, "bader_charge_e": -1.97, "segregation_on_the_coarser_mesh_eV": -0.003}}, {"height_ang": -8.78, "role": "the reference", "stands_at_eV": 0.0, "r2SCAN": {"without_the_guest": {"neighbours_ang": "8 Nb at 2.861, 6 Nb at 3.305", "bader_charge_e": 0.0}, "neighbours_ang": "2 Nb at 2.812, 4 Nb at 2.822, 2 Nb at 2.829, 2 Nb at 3.285, 4 Nb at 3.295", "move_off_the_site_ang": 0.0, "bader_charge_e": -1.96}}], "relaxation_volume_at_the_reference_from_the_cell's_pressure_r2SCAN_ang3": -5.8, "clean_fault_r2SCAN": {"energy_mJ_per_m2": 239, "expansion_along_the_normal_ang": 0.03, "volume_for_each_site_ang3": 18.06}, "perfect_crystal_r2SCAN": {"space_group": "Im-3m (229)", "unstrained_cell_to_which_the_indices_refer": {"a_ang": 3.304, "b_ang": 3.304, "c_ang": 3.304, "alpha": 90.0, "beta": 90.0, "gamma": 90.0}, "bulk_modulus_at_fixed_shape_and_sites_GPa": 174}, "structures_r2SCAN": {"about": "The atoms are those nearest the guest, in Å from it, with z along the fault's normal.", "cell_ang": [[0.0, -9.344, 0.0], [8.583, 4.672, 0.0], [0.0, 0.0, 35.13]], "at_a_height_of_-0.68_ang": ["Ir 0.000 0.000 0.000", "Nb 0.845 -2.308 -1.288", "Nb 0.845 2.308 -1.288", "Nb -1.038 0.000 -2.585", "Nb -2.791 0.000 0.070", "Nb -0.572 0.000 2.744", "Nb 2.822 0.000 0.074", "Nb -1.411 2.308 1.411", "Nb -1.411 -2.308 1.411", "Nb 1.430 -2.295 1.420", "Nb 1.430 2.295 1.420", "Nb 1.830 0.000 -2.623", "Nb -2.002 2.357 -1.310", "Nb -2.002 -2.357 -1.310", "Nb 2.300 0.000 2.837", "Nb -3.431 0.000 2.795", "Nb 3.717 -2.328 -1.283", "Nb 3.717 2.328 -1.283", "Nb -0.073 -2.334 -3.950", "Nb -0.073 2.334 -3.950", "Nb 0.026 4.672 0.095", "Nb -3.909 0.000 -2.611", "Nb 0.368 -2.323 4.108", "Nb 0.368 2.323 4.108", "Nb -4.272 2.339 1.426", "Nb -4.272 -2.339 1.426"], "at_the_reference": ["Ir 0.000 0.000 0.000", "Nb 0.940 0.000 2.651", "Nb -0.940 0.000 -2.651", "Nb 0.941 -2.307 -1.325", "Nb -0.941 2.307 1.325", "Nb 0.941 2.307 -1.325", "Nb -0.941 -2.307 1.325", "Nb 2.829 0.000 -0.003", "Nb -2.829 0.000 0.003", "Nb 1.898 0.000 -2.681", "Nb -1.898 0.000 2.681", "Nb 1.905 -2.335 1.332", "Nb -1.905 2.335 -1.332", "Nb 1.905 2.335 1.332", "Nb -1.905 -2.335 -1.332", "Nb 0.002 -2.336 4.028", "Nb -0.002 -2.336 -4.028", "Nb 0.002 2.336 4.028", "Nb -0.002 2.336 -4.028", "Nb 3.812 0.000 2.683", "Nb -3.812 0.000 -2.683", "Nb -3.814 2.340 1.333", "Nb 3.814 -2.340 -1.333", "Nb -3.814 -2.340 1.333", "Nb 3.814 2.340 -1.333", "Nb 0.000 4.672 0.000"]}, "run_times": ["r²SCAN relaxation of the perfect crystal, in the DFT code (1 atoms): 10 s on 8 vCPUs (AMD EPYC).", "a search of a boundary's structures on the learned potential PET-MAD (26 atoms): 52 s on 16 vCPUs (AMD EPYC).", "r²SCAN relaxation of a fault, with single points of it and of the perfect crystal, in the DFT code (26 atoms): 2,596 s on 16 vCPUs (Intel Xeon).", "a search of a guest's sites and forms on the learned potential PET-MAD (156 atoms): 42 s on 16 vCPUs (AMD EPYC).", "r²SCAN runs of the wide cell without a guest, in the DFT code, 2 runs (156 atoms): 408 to 1,792 s each on 16 vCPUs (AMD EPYC, AMD EPYC 9755).", "r²SCAN relaxation and single point of a guest at one site, in the DFT code, 5 runs (156 atoms): 2,423 to 3,011 s each on 32 vCPUs (AMD EPYC, AMD EPYC 9755).", "PBEsol search for the perfect crystal's volume, in the DFT code (1 atoms): 4 s on 8 vCPUs (AMD EPYC).", "PBEsol single points on r²SCAN's structures, in the DFT code, 4 runs (156 atoms): 868 to 4,002 s each on 16 vCPUs (AMD EPYC 9755, Intel Xeon, Intel Xeon 6975P-C).", "RPBE search for the perfect crystal's volume, in the DFT code (1 atoms): 4 s on 8 vCPUs (AMD EPYC).", "RPBE single points on r²SCAN's structures, in the DFT code, 4 runs (156 atoms): 1,056 to 3,756 s each on 16 vCPUs (Intel Xeon, Intel Xeon 6975P-C, Intel Xeon Platinum 8259CL)."]}